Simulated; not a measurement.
{"series": "Core-level shifts of the host's atoms around a guest on a site of La next to a vacancy of La in hexagonal La₂O₃", "what_changes": "the guest and the charge, and with them at times the shape or the kind of site", "about": "These values are gathered from the members' own records, and the series may have further members that aren't given here. A pair of members is compared in the methods that have both. The methods disagree on it if two put it in opposite orders, each by more than any stated margin, and it's otherwise too close to tell if one is within that margin. Signs are counted likewise. A percentage is null where the mean size is within the margin. Agreement between methods doesn't show that they're right.", "quantities": [{"quantity": "the O 1s shift of any O that is bonded to H, or else of the defect's own O, or else of the one whose bonds it changes most, or if our count of bonds finds none, of the one within 5.5 Å that has the largest initial-state shift, against its own site in the perfect crystal (or, if it's on none, the mean of the sites), in eV", "methods_and_checks": ["Each is a ΔSCF shift in VASP, with a whole core hole, on r²SCAN's structure in a cell of 120 sites, and is positive for a higher binding energy. A small v is a vacancy. This method missed its lab check: r²SCAN's shifts of hosts' atoms were a mean 56% off those measured for the same bonds at surfaces, at interfaces and in films, mostly too large at charged defects and too small at neutral ones, and its shifts of guests were 89% off. That of Si–H in silicon had the wrong sign, and no metal's line was checked."], "members": [{"member": "Al_La–v_La(-3)", "note": "The O is on or near a site of its own, 1.8 Å from the nearest part of the defect, and has 1 Al at 1.78 Å and 3 La at 2.45 to 3.06 Å.", "r²SCAN": -0.14, "HSE06": -0.16, "PBEsol": -0.19}, {"member": "Ge_La–v_La(-2)", "note": "The O is on or near a site of its own, 1.8 Å from the nearest part of the defect, and has 1 Ge at 1.76 Å and 3 La at 2.53 to 3.06 Å. Another O shifts the other way, by -0.59 eV in r²SCAN.", "r²SCAN": 0.82, "HSE06": 0.85, "PBEsol": 0.72}, {"member": "Hf_La–v_La(-2)", "note": "The O is on or near a site of its own, 2.1 Å from the nearest part of the defect, and has 1 Hf at 2.09 Å and 3 La at 2.48 to 2.72 Å. The empty site of O is of kind 2 of 2, which has 4 La at 2.37 to 2.45 Å in the perfect crystal. Another O shifts the other way, by -0.57 eV in r²SCAN.", "r²SCAN": 0.14, "HSE06": 0.13, "PBEsol": 0.1}, {"member": "Hf_La–v_La(0)", "note": "The O is part of the defect itself, on no site of O's own or sharing one, and has 1 O at 1.49 Å, 1 Hf at 2.23 Å and 2 La at 2.50 to 2.58 Å. The empty site of O is of kind 2 of 2, which has 4 La at 2.37 to 2.45 Å in the perfect crystal.", "r²SCAN": 3.13, "HSE06": 3.29, "PBEsol": 2.94}, {"member": "Si_La–v_La(-2)", "note": "The O is on or near a site of its own, 1.6 Å from the nearest part of the defect, and has 1 Si at 1.64 Å and 3 La at 2.55 to 3.21 Å. Another O shifts the other way, by -0.59 eV in r²SCAN.", "r²SCAN": 0.66, "HSE06": 0.65, "PBEsol": 0.54}, {"member": "Y_La–v_La(-3)", "note": "The O is on or near a site of its own, 2.2 Å from the nearest part of the defect, and has 1 Y at 2.19 Å and 2 La at 2.28 Å.", "r²SCAN": -0.63, "HSE06": -0.68, "PBEsol": -0.64}, {"member": "Zr_La–v_La(-2)", "note": "The O is on or near a site of its own, 2.1 Å from the nearest part of the defect, and has 1 Zr at 2.08 Å and 3 La at 2.48 to 2.92 Å. Another O's initial-state shift in r²SCAN is the other way, +0.20 eV against this one's -0.23.", "r²SCAN": -0.04, "HSE06": -0.05, "PBEsol": -0.09}], "agreement": {"margin": 0.1, "all methods": {"on_each_member's_sign": {"agree": 5, "disagree": 0, "too_close_to_tell": 2}, "on_each_pair's_order": {"agree": 20, "disagree": 0, "too_close_to_tell": 1}}, "HSE06 against r²SCAN": {"on_each_member's_sign": {"agree": 6, "disagree": 0, "too_close_to_tell": 1}, "on_each_pair's_order": {"agree": 20, "disagree": 0, "too_close_to_tell": 1}, "mean_difference": 0.0129, "mean_absolute_difference_as_percent_of_the_mean_size": 5.2, "mean_absolute_difference_in_changes_between_members_as_percent_of_their_mean_size": 5.3}, "PBEsol against r²SCAN": {"on_each_member's_sign": {"agree": 5, "disagree": 0, "too_close_to_tell": 2}, "on_each_pair's_order": {"agree": 20, "disagree": 0, "too_close_to_tell": 1}, "mean_difference": -0.08, "mean_absolute_difference_as_percent_of_the_mean_size": 10.1, "mean_absolute_difference_in_changes_between_members_as_percent_of_their_mean_size": 5.4}}}]}